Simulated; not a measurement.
{"property": "local vibrational modes of a defect", "host": "β-Ga₂O₃", "formula": "Ga2O3", "defect": "N on a site of O", "symbol": "N_O", "charge": "+2", "space_group_of_the_host": "C2/m", "series": ["Local modes of an atom on a site of O in β-Ga₂O₃", "Local modes of N_O in β-Ga₂O₃, by charge", "Local modes of N_O(+2) across hosts"], "method": "Every value is calculated by DFT, and not measured, in the plane-wave PAW program VASP 6.6.1, and is in the meta-GGA r²SCAN unless it's under another method's name. The cell has 80 sites, on the lattice of r²SCAN in our DFT code, with one mean-value k-point, a cutoff of 500 eV and the PAW files Ga_d_GW, N_GW_new and O_GW_new. Its charge has a uniform background, and its forces no correction for that. Each run began with a rough one in PBEsol, from neutral atoms, whose mismatch in charge can set off a BRMIX warning there. The form and spin that it starts from were the lowest at this charge in HSE06, in a search of many sites, shapes and spins in our DFT code, on an earlier build, in which this charge is stable for some Fermi levels. That leaves out states whose carrier spreads into the host's bands. Such a search misses a lower form in about 4% of cases. r²SCAN relaxed that start, and moved the light atom (N#1) by ±0.02 Å along three axes. The other force constants began as the perfect supercell's in r²SCAN, with guessed springs for new bonds. Those that a local mode needs were then calculated, by further moves along it, until at least 95% of it lay along calculated moves. That analysis is by our own code. To compare methods, the screened hybrid HSE06 and the GGAs PBEsol and RPBE were each set to relax the defect in that cell, and to move it there along the highest of those modes, up to three (only the highest of a degenerate set), allowing for a small change in their shape. All keep that one lattice. Each method's own would change its values. There is no dispersion term, spin–orbit coupling, temperature or zero-point expansion of the lattice.", "lab_check": "For modes of heavier atoms, r²SCAN passed a check against 45 measured lines in semiconductors, with none in an oxide. It found no mode for one. Its harmonic values of the rest were 2.0% off on average and 9% at worst, and its changes between defects in one host were 8% off, with the right sign in 269 of the 270 that were over 3%. HSE06 was about 2% off, and PBEsol and RPBE 3 to 4% too low. Over both H and heavier atoms, 45 isotope shifts were 4.6% off. Most of the measured lines were read in abstracts, reviews and tables, and no mode in a gap of the host's bands was among them.", "known_error": "In 95 defects in oxides, nitrides and other crystals with wide gaps, a cell of about twice this size changed local modes by 0.5% on average and 2.6% at most, but for one that relaxed otherwise. A 2×2×2 k-mesh changed those of about 120 defects by 0.2% on average and 3% at most. Harder PAW files at 950 eV changed 115 defects' modes by 0.5% on average and 7% at most. Moving every atom changed three defects' by at most 0.2%. A mode near a band's edge can count as local in one cell and not in another, and one can be missed if it's weakly localised, above all in a gap, or if it lies mostly on a displaced neighbour. Under 1,000 cm⁻¹ HSE06's values, which come from its forces, are now and then rough. ", "definitions": "A local mode here lies outside the perfect crystal's phonon bands (over 1% above their top, or in a gap and 2.5% clear of them), and has at least 30% of its kinetic energy on the light atoms and their neighbours. The defect's other atoms may have modes of their own, which are given apart, and only where they were calculated and lie over 2% above the bands. The point group is that of the atoms within about 3 Å of the defect, to 0.05 Å. Modes that it makes degenerate are given as one, at their mean, since the cell's shape and its k-points can split them, and can lower the point group too. Wavenumbers are harmonic unless they're called anharmonic, and are for each element's commonest isotope. Whether a mode shows in infrared absorption or Raman scattering isn't calculated. A light atom's force constants and own wavenumbers are with every other atom held, along its three principal axes, and aren't lines of a spectrum. Its quartiles are those of the wavenumbers among which its kinetic energy along that axis is shared once all atoms move. Inside the host's bands these are rough, since they rest mostly on the perfect crystal's force constants, and are no sharp lines. A small v is a vacancy.", "structure_in_r²SCAN": {"shape": "One N lies 0.85 Å from a 3-fold site of O, with 1 O at 1.37 Å and 2 Ga at 1.95 to 2.09 Å. Of the host's other atoms, these have drawn apart: Ga–O from 1.94 to 3.08 Å.", "point_group": "C1", "atoms_Å": {"N#1": "0.000 0.000 0.000", "O#2": "1.244 -0.436 -0.359", "Ga#3": "-1.014 0.509 -1.583", "Ga#4": "-0.860 -1.074 1.572"}, "largest_force_left_eV/Å": 0.007}, "electrons_in_r²SCAN": {"net_spin_μB": 1, "moments_in_the_atoms'_spheres_μB": {"N#1": 0.53, "O#2": 0.2}, "least_gap_within_one_spin_at_the_k_point_eV": 2.31, "energies_of_other_net_spins_above_it_unrelaxed_eV": {"3 μB": 3.66}}, "top_of_the_host's_phonon_bands_in_r²SCAN": "809 cm⁻¹, from the force constants of a perfect cell of 170 sites. Those lack the long-range field of the longest longitudinal optical waves, which may lie higher, or in a gap. Without that field a gap among the optical bands can also close, and a mode in it then isn't listed.", "local_modes": [{"r²SCAN_wavenumber_cm⁻¹": 1076, "degeneracy": 1, "lies": "33% above the host's phonon bands", "motion": "It mainly stretches O#2–N#1.", "shares_of_its_kinetic_energy": {"N#1": 0.56, "O#2": 0.43}, "moves_for_a_longest_of_1": {"N#1": "-0.94 0.30 0.14", "O#2": "0.77 -0.25 -0.14"}, "changes_of_bonds_with_those_moves": {"N#1–O#2": 1.81, "N#1–Ga#3": -0.48, "N#1–Ga#4": -0.35}, "isotopes_in_r²SCAN": [{"change": "¹⁵N in place of ¹⁴N at N#1", "wavenumber_cm⁻¹": 1055, "shift_cm⁻¹": -20.3}, {"change": "¹⁸O in place of ¹⁶O at O#2", "wavenumber_cm⁻¹": 1050, "shift_cm⁻¹": -25.9}], "by_method_cm⁻¹": {"r²SCAN": 1076, "HSE06": 1175, "PBEsol": 1105, "RPBE": 1061}, "methods'_range_as_%_of_their_mean": 10.4}], "light_atoms_in_r²SCAN": [{"atom": "N#1", "neighbours_Å": {"O#2": 1.366, "Ga#3": 1.948, "Ga#4": 2.088}, "principal_axes": [{"axis": "-0.95 0.31 0.02", "force_constant_eV/Å²": 36.2, "own_wavenumber_cm⁻¹": 839, "quartiles_cm⁻¹": [290, 1080, 1080]}, {"axis": "-0.07 -0.29 0.95", "force_constant_eV/Å²": 22.0, "own_wavenumber_cm⁻¹": 653, "quartiles_cm⁻¹": [640, 710, 720]}, {"axis": "0.30 0.91 0.30", "force_constant_eV/Å²": 6.86, "own_wavenumber_cm⁻¹": 365, "quartiles_cm⁻¹": [290, 350, 410]}]}], "bonds_by_method_Å": {"N#1–O#2": {"r²SCAN": 1.366, "HSE06": 1.344, "PBEsol": 1.353, "RPBE": 1.369}}, "host_crystal": {"primitive_cell_Å": ["0.0000 3.0398 0.0000", "-1.3888 0.0000 5.6410", "6.1283 -1.5199 0.0022"], "supercell_matrices": {"80 sites": [[-1, 1, -1], [2, 0, -1], [-3, -1, -1]]}}, "run_times": ["r²SCAN relaxation, force constants and local modes, in VASP, in the small cell (80 atoms): 3,163 s on 16 vCPUs (AMD EPYC).", "HSE06 relaxation and displacements, in VASP, in the small cell (80 atoms): 5,343 s on 32 vCPUs (AMD EPYC).", "PBEsol relaxation and displacements, in VASP, in the small cell (80 atoms): 1,449 s on 16 vCPUs (AMD EPYC).", "RPBE relaxation and displacements, in VASP, in the small cell (80 atoms): 1,469 s on 16 vCPUs (AMD EPYC).", "r²SCAN single point at another spin, in VASP, in the small cell (80 atoms): 208 s on 16 vCPUs (AMD EPYC)."]}